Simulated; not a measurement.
{"series": "Competing phases: perovskite SrTiO₃ with 3 M for Ti in 8 formula units, with its cations in a quasi-random order, stress-free", "what_changes": "M", "about": "These values are gathered from the members' own records, and the series may have further members that aren't given here. A pair of members is compared in the methods that have both. The methods disagree on it if two put it in opposite orders, each by more than any stated margin, and it's otherwise too close to tell if one is within that margin. Signs are counted likewise. A percentage is null where the mean size is within the margin. Agreement between methods doesn't show that they're right.", "quantities": [{"quantity": "its energy over the compounds into which it could split, in meV per formula unit", "methods_and_checks": ["DFT in VASP at 0 K, in small ordered cells, from structures that the learned potential PET-MAD proposed. Each functional has its own relaxations, but for HSE06, which is on the r²SCAN+rVV10 structures. For such cells it has no check against measurements. A doped cell is one arrangement in one shape of cell, either of which can decide the sign of a change."], "members": [{"member": "Hf", "note": "As the cell repeats, its added Hf atoms form endless sheets of sites under 4 Å apart.", "r²SCAN+rVV10": 66.1, "PBEsol": 65.1, "LDA": 72.7, "HSE06": 67.9}, {"member": "Sn", "note": "As the cell repeats, its added Sn atoms form endless sheets of sites under 4 Å apart.", "r²SCAN+rVV10": 32.3, "PBEsol": 36.3, "LDA": 36.7, "HSE06": 38.4}, {"member": "Zr", "note": "As the cell repeats, its added Zr atoms form endless sheets of sites under 4 Å apart.", "r²SCAN+rVV10": 79.3, "PBEsol": 72.2, "LDA": 82.3, "HSE06": 77.1}], "agreement": {"margin": 1.5, "all methods": {"on_each_member's_sign": {"agree": 3, "disagree": 0}, "on_each_pair's_order": {"agree": 3, "disagree": 0}}, "PBEsol against r²SCAN+rVV10": {"on_each_member's_sign": {"agree": 3, "disagree": 0}, "on_each_pair's_order": {"agree": 3, "disagree": 0}, "mean_difference": -1.37, "mean_absolute_difference_as_percent_of_the_mean_size": 6.8, "mean_absolute_difference_in_changes_between_members_as_percent_of_their_mean_size": 23.6}, "LDA against r²SCAN+rVV10": {"on_each_member's_sign": {"agree": 3, "disagree": 0}, "on_each_pair's_order": {"agree": 3, "disagree": 0}, "mean_difference": 4.67, "mean_absolute_difference_as_percent_of_the_mean_size": 7.9, "mean_absolute_difference_in_changes_between_members_as_percent_of_their_mean_size": 7.7}, "HSE06 against r²SCAN+rVV10": {"on_each_member's_sign": {"agree": 3, "disagree": 0}, "on_each_pair's_order": {"agree": 3, "disagree": 0}, "mean_difference": 1.9, "mean_absolute_difference_as_percent_of_the_mean_size": 5.7, "mean_absolute_difference_in_changes_between_members_as_percent_of_their_mean_size": 17.7}}}]}